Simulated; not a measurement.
{"what": "One Ar atom of 50 eV hits Si(100)-(2×1), with one H on each dimer atom, at 75° from the normal, as an ion from a plasma would", "aimed_at": "point 2 of an evenly scattered sequence, travelling at 36° from the x axis", "series": "Other records change one of the energy, the projectile, the angle, the aim and the surface.", "method": "Born–Oppenheimer dynamics on r²SCAN forces from plane-wave PAW DFT in VASP, at a cutoff of 400 eV, with the PAW files Si_GW, H_GW and Ar_GW, the Γ point, Gaussian smearing of 0.08 eV and no dipole correction. Our script moved the atoms by velocity Verlet, with a varying time step. The slab was relaxed in r²SCAN, to forces of 0.04 eV/Å, and starts at rest, with no thermal or zero-point motion. The Ar arrives as a neutral atom with 50 eV far from the surface, and stands for an ion that has been neutralised on its way in. The atoms at the slab's back are on weak springs, with friction and a mass of at least 16 daltons, so that they take up the shock as a deep solid would. Atoms over 6.1 Å to the side of the first contact have a weaker friction, which takes up what would have spread sideways, unless the projectile has touched them or they're off their sites. Spin-polarised states are tried as atoms come loose. They're also tried every 70 steps while a bond is broken. If a trial's state is lower, and the atom or group that gains the moment is loose, that gets the difference back as motion, having been pulled back by too high a state. Otherwise the difference is lost. Whatever comes clear of the slab is taken out of the cell, and its energy is corrected for the rest of its way by calculating it and the slab apart. The run ends 60 fs after the last atom had 1 eV or was on its way out, or at a limit of time or steps. It goes on for up to 510 fs after the hardest collision while a halogen, or a projectile heavier than He, is driven in and most of the energy is potential, since it may then rebound. If a bond has changed, an atom other than H is over 2 Å from its place, or the slab has gained or lost an atom, it's then relaxed with its back held, which is a sudden quench. Any fall to another spin state that VASP made by itself, between trials, counts in the total's error.", "surface": "The slab was cut from the bulk crystal, with 7 atomic layers and an H-capped back. The lowest 2 layers and their H are held. This is the flat monohydride, whereas a wafer that was last cleaned in HF is rougher and richer in H. For this impact it was repeated sideways, to 2 times the area and thickened by 2.7 Å of its crystal. The cell is Si₁₄₄H₄₈, over 236 Å², and 13.1 Å thick. Here only 64 atoms count as its back, and the rest are free.", "known_errors": "This is one trajectory, and no yield or mean. The first collision changes smoothly with the aim and the energy, but what leaves and what damage stays can change wholly with a shift of a few tenths of an Å, as a real surface's vibrations would bring. The surface is undamaged, where one under a plasma is soon disordered. The electrons stay in their ground state, so an ion's neutralisation energy and any heating of the electrons are left out. Along the part of its path that lies no more than 1 Å outside the slab, Lindhard and Scharff's formula puts the projectile's loss to them at 8.3 eV (17% of its energy), which is only a rough guide for so slow an atom. The usual cells' sizes and frictions were tested with the learned potential NEP89 and a ZBL repulsion, on 780 impacts of Ar at 25 to 75 eV on 13 surfaces, against cells of about 800 to 1,500 atoms, which for the amorphous ones were wider but no deeper. The projectile's fate was the same in 97%, and the energy that it kept differed by a mean 0.4% of the impact's. Where either cell lost an atom off its top, both lost as many in about 70%. The counts of broken bonds differed by 28% of their mean. This sort of impact hasn't been checked against measurements.", "doubts": ["Some of these results are doubtful; see the notes after them."], "depths": "Depths count down from the host's top, which is the highest atom of its own elements in the slab at rest, outside any loose molecule, and are negative above that. Bonds are judged by distance.", "first_atoms_near_the_line_of_flight_in_r²SCAN": [{"atom": "H", "depth_Å": -1.4, "off_the_line_by_Å": 1.98, "bonded_to": "1 Si", "its_shortest_bond_Å": 1.49, "Bader_charge_e": -0.62}, {"atom": "H", "depth_Å": -1.4, "off_the_line_by_Å": 1.01, "bonded_to": "1 Si", "its_shortest_bond_Å": 1.49, "Bader_charge_e": -0.62}, {"atom": "H", "depth_Å": -1.4, "off_the_line_by_Å": 0.87, "bonded_to": "1 Si", "its_shortest_bond_Å": 1.49, "Bader_charge_e": -0.62}, {"atom": "Si", "depth_Å": 0.0, "off_the_line_by_Å": 1.95, "bonded_to": "3 Si and 1 H", "its_shortest_bond_Å": 1.49, "Bader_charge_e": 0.69}], "outcome_in_r²SCAN": "The Ar is reflected, and keeps 30.27 eV (60.5% of its energy). Nothing else leaves within 297 fs. Once relaxed, atoms of the slab that have moved by over 1 Å: 1 H (it began 1.4 Å above the host's top). The furthest move is 9.99 Å. Bonds between its remaining atoms that are broken: 1 Si–Si and 1 Si–H. New ones: 1 Si–H (1.51 Å).", "the_trajectory_in_r²SCAN": {"fs": 297, "steps": 400, "the_projectile's_greatest_depth_Å": -1.78, "its_closest_approaches_Å": {"H": 1.67, "Si": 2.34}, "falls_to_a_lower_electronic_state": ["0.37 eV at 76 fs, of which 0.21 went back into motion", "0.03 eV at 192 fs, of which 0.03 went back into motion"], "what_came_clear": [{"what": "Ar", "through": "the top", "clear_after_fs": 236, "kinetic_energy_far_away_eV": 30.27, "degrees_from_the_normal": 74, "turned_by_degrees": 31, "cost_of_the_rest_of_its_way_when_taken_out_eV": 0.01}], "greatest_kinetic_energy_of_one_of_the_slab's_atoms_eV": {"Si": {"in_the_trajectory": 0.49, "from_a_head-on_collision_of_two_free_atoms": 48.48}, "H": {"in_the_trajectory": 2.85, "from_a_head-on_collision_of_two_free_atoms": 4.8}}, "where_the_energy_is_at_the_end_eV": {"the_motion_of_all_that_left": 30.27, "the_motion_of_all_that_stayed": 5.57, "potential_energy": 11.93, "taken_up_by_friction": 1.92, "lost_in_changes_of_electronic_state": 0.16, "lost_by_the_total's_error": 0.16}, "some_steps": {"columns": ["fs", "the projectile's depth, Å", "its kinetic energy, eV", "its nearest atom, Å", "the slab's kinetic energy, eV", "the potential energy, eV"], "rows": [[0.8, -3.87, 50.01, "H 3.00", 0.0, -0.01], [5.0, -3.7, 49.95, "H 2.56", 0.0, 0.05], [9.2, -3.53, 49.79, "H 2.24", 0.01, 0.21], [13.4, -3.37, 49.59, "H 2.10", 0.03, 0.38], [17.6, -3.21, 49.57, "H 2.16", 0.07, 0.35], [21.8, -3.05, 49.68, "H 2.42", 0.09, 0.22], [26.0, -2.9, 49.58, "H 2.30", 0.07, 0.34], [30.2, -2.75, 48.75, "H 1.85", 0.15, 1.08], [36.2, -2.56, 46.26, "H 1.68", 1.2, 2.49], [74.1, -1.98, 41.8, "H 2.97", 1.59, 6.52], [125.2, -1.79, 37.79, "H 2.48", 4.84, 6.97], [176.0, -2.45, 30.5, "H 1.93", 7.02, 11.73], [234.0, -4.25, 30.28, "H 3.26", 6.53, 11.74], [274.1, null, null, null, 6.24, 11.52]]}}, "the_hardest_collision": {"about": "The step with the greatest force on the projectile, before anything had left. Its potential energy counts from the slab at rest and the projectile far away, and is a single point in each method on r²SCAN's structures. ", "fs": 36.2, "depth_Å": -2.56, "nearest_atom": "H", "distance_Å": 1.68, "r²SCAN_force_eV_per_Å": 5.9, "the_projectile's_kinetic_energy_eV": 46.26, "potential_energy_eV": {"r²SCAN": 2.5, "r²SCAN+rVV10": 2.41, "PBEsol": 2.25, "RPBE": 2.65}, "the_methods'_spread": "0.40 eV, which is under 1% of the impact's energy"}, "afterwards": {"about": "The slab was relaxed in r²SCAN to forces of 0.04 eV/Å, which can leave a few tenths of an eV of strain. The lasting energy is that of this slab, and of each atom or group that was taken out, relaxed and at rest, over the untouched slab's and the free projectile's. The other methods' are single points on r²SCAN's structures. One k-point couples the damage to its periodic images, so each method's value includes +0.11 eV, by which a shifted 2×2 mesh changes r²SCAN's on the same structures. Each atom's places are those of its periodic image that began nearest the first contact, which needn't be the one that was pushed.", "lasting_energy_eV (negative is downhill)": {"r²SCAN": 2.51, "r²SCAN+rVV10": 2.49, "PBEsol": 2.5, "RPBE": 2.55}, "methods_on_its_sign": "they agree", "starting_places_with_no_like_atom_within_1_Å": "1 H", "the_furthest_moves_of_over_1_Å": ["H from 5.79 -0.61 1.39 to -2.79 -5.64 0.55"]}, "starting_structure": {"about": "36 atoms at and beneath the first contact, relaxed in r²SCAN. All places are in Cartesian Å, with x and y from the aim, and z from the host's top. The line of flight crosses x = y = 0 at z = 3.39.", "cell": [[10.872, 10.872, 0.0], [-10.872, 10.872, 0.0], [0.0, 0.0, 27.1]], "r²SCAN_gap_on_these_k-points_eV": 1.33, "atoms": ["H 2.81 2.38 1.40", "H 0.09 -0.34 1.40", "H 0.36 4.83 1.39", "H 5.79 -0.61 1.39", "H -2.36 2.11 1.39", "H 3.08 -3.32 1.39", "H 5.53 5.09 1.40", "Si 2.44 2.75 0.00", "Si -0.28 0.03 0.00", "Si 5.15 5.47 0.00", "Si 0.73 4.45 -0.01", "Si -1.98 1.74 -0.01", "Si 6.17 -0.98 -0.01", "Si 3.45 -3.70 -0.01", "Si 3.45 7.17 -0.01", "Si 1.51 0.96 -1.21", "Si 4.23 3.68 -1.21", "Si -1.21 -1.76 -1.21", "Si -1.05 3.52 -1.22", "Si 4.38 -1.91 -1.22", "Si 1.66 6.24 -1.22", "Si 7.10 0.81 -1.22", "Si -3.77 0.81 -1.22", "Si 1.66 -4.63 -1.22", "Si 2.94 -0.47 -2.45", "Si 5.66 2.24 -2.45", "Si 0.22 -3.19 -2.45", "Si 0.23 2.24 -2.71", "Si 2.95 4.96 -2.71", "Si -2.49 -0.48 -2.71", "Si 4.30 0.88 -3.84", "Si 1.59 -1.84 -3.84", "Si 1.59 3.60 -4.03", "Si -1.13 0.88 -4.03", "Si 2.98 2.21 -5.30", "Si 0.26 -0.51 -5.30"]}, "notes_on_the_results": {"doubts": ["The run reached its limit of steps at 297 fs, so more might yet have happened."]}, "run_times": ["r²SCAN relaxation in VASP (192 atoms): 1,666 s on 32 vCPUs (AMD EPYC).", "single points of a free atom or molecule in VASP, in several spin states (r²SCAN) (1 atoms): 32 s on 16 vCPUs (AMD EPYC).", "a leg of a r²SCAN trajectory in VASP, 7 runs (193 atoms): 3,929 to 7,477 s each on 32 vCPUs (AMD EPYC, Intel Xeon).", "single points in VASP (r²SCAN, r²SCAN+rVV10, PBEsol, RPBE), 3 runs (192 to 193 atoms): 317 to 1,295 s each on 32 vCPUs (AMD EPYC).", "single points of a free atom or molecule in VASP, in several spin states (r²SCAN, r²SCAN+rVV10, PBEsol, RPBE) (1 atoms): 54 s on 16 vCPUs (AMD EPYC).", "r²SCAN relaxation in VASP, after an impact (192 atoms): 9,635 s on 32 vCPUs (AMD EPYC).", "single point in VASP (r²SCAN), 2 runs (192 atoms): 576 to 1,420 s each on 32 vCPUs (AMD EPYC, Intel Xeon).", "r²SCAN single point in VASP, with Bader's charges by critic2 (192 atoms): 299 s on 32 vCPUs (Intel Xeon)."]}